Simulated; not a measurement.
{"reaction": "Hf(MeCp)2(CH3)2 + SiH3NHSiH3 → Hf(N(SiH3)2)(MeCp)2(CH3) + CH4", "site": "SiH3NHSiH3 stands for an imide bridge. The surface is silicon nitride.", "what": "Exchange. It breaks Hf–C and H–N, and makes Hf–N and H–C.", "abbreviations": {"MeCp": "methylcyclopentadienyl, C6H7"}, "about": "In area-selective deposition, unwanted growth often starts at a few sites or flaws of the surface that should stay bare. This is one first reaction at such a site, of a precursor, a fragment of one, an inhibitor, a co-reactant or a by-product. The second reactant is a small molecule that stands for one site of a surface, and its other groups only cap the bonds that would go on into the solid. It's free in the gas, so it lacks the solid's stiffness, crowding and neighbouring sites, and a cap that bends round and binds can set a value or a trend. Each molecule is taken as a monomer, though some dimerise, as many of Al's do. The entropies and rates are those of two free molecules, so they don't give a chance of sticking to a surface. The reaction was listed by rule, so the same pair may react faster in another way, and its molecules may never have been made. A complex may be held by a cap, and needn't be the lowest. Formulas show which atoms were joined at the start, and no multiple bonds.", "method": {"program": "PySCF 2.15.1, in Gaussian basis sets with density fitting. Elements beyond Kr have scalar-relativistic core potentials, and lighter ones no relativity.", "search": "The learned potential OrbMol-v2 searched each molecule's shapes, conformers and spins. It sought the path from random guesses with the bonds half made, and by drawing the free molecules together, and followed each saddle down on both sides. Isomers of one complex are taken to interconvert freely.", "structures": "The lowest few forms of each molecule and the lowest path's saddles were relaxed in ωB97X-D3(BJ), in def2-TZVP with def2-SVP on C and H. So were that path's intermediates, and the reactants' complex and the deepest one where the potential binds them by over 34 kJ/mol, in one whole spin. That functional also gave the harmonic vibrations (by finite differences), the dipoles, the Mayer bond orders and the Hirshfeld charges, whose free atoms are spherical, spin-restricted Hartree–Fock ones.", "energies": "Single points on those structures in def2-TZVPD, with no counterpoise correction. ωB97M-V is the main method, and each molecule has the spin that is lowest in it. Open shells are unrestricted, and so is a singlet saddle, pair's complex or molecule with a partly filled d shell, where ωB97X-D3(BJ) finds that lower. Those states were tested for stability only in that functional, from which the others start. The d⁰ molecules of Cr, Ru and Os were tested too, unless a doubt says otherwise, but are taken as open shells only where all four functionals prefer that by 8 kJ/mol or more, since exact exchange favours it. Other singlet molecules are restricted and untested. r²SCAN has no exact exchange, and usually puts barriers too low. Spin–orbit coupling is left out, but for the levels of free O, OH and halogen atoms, which are from separate first-order PBE0 runs in our DFT code.", "thermal_terms": "Ideal gases at 1 bar, of rigid rotors with unscaled harmonic vibrations, each in one conformer. The entropy of modes under about 100 cm⁻¹ is damped by Grimme's formula. All the methods share these terms.", "rates": "Transition-state theory from the free reactants over each saddle, with Eckart's tunnelling. That is in series with their meeting, as hard spheres 5 Å across, and with the products' parting, by detailed balance with such a meeting (or for a single product, with its falling apart at kT/h). They're forward rates, in the limit of high pressure, with any complex in a steady state. An error of 10 kJ/mol changes one eightfold at 300 °C. The shared entropies' error can be tenfold too, and isn't in the spread."}, "known_errors": ["Against measurements on small molecules, ωB97M-V missed three of our five marks. Its reaction enthalpies are off by 7 kJ/mol on average (8%) in 27 cases with no transition metal, which passed, and by 20 (24%) in 14 with one, which missed. Its 16 rates of abstraction are off threefold on average, which passed. Its 12 other rates are off twentyfold, and their changes between like cases by 106%, which missed. The worst are its only two of transition metals: Ti(NMe2)4 with NH3 is ten million times too slow, for no known reason, and Fe(CO)4 with H2, which changes spin, 20,000 times too fast. Its 20 activation energies are off by 7 kJ/mol (42%), which missed. In that order CCSD(T), which lacks that Ti case, is off by 6%, 16%, elevenfold, eightfold and 21%. Four more cases have no calculated rate. Nearly all the rates are of silanes and germanes, and none is of Mo, W, Ru, Rh or Ir, nor of an exchange between centres, a silylation, an addition to an oxo or a transfer of O.", "In 47 random cases with a rate, most of them small, a separate search from other random starts gave one over ten times higher in 1 (2%), by 300,000 times, and over ten times lower in 2.", "DFT refines only the potential's lowest saddle for a stage, unless that fails. ", "No site's model was checked against a measurement on a surface. So a small difference between two sites may be chance."], "molecules": {"Hf(MeCp)2(CH3)2": {"spin": "singlet", "reacting_bonds": ["Hf–C 2.26 Å, order 1.08"], "charges_e": ["Hf +0.53"], "dipole_D": 1.94, "symmetry_number": 2}, "SiH3NHSiH3": {"spin": "singlet", "reacting_bonds": ["H–N 1.01 Å, order 0.91"], "dipole_D": 0.92, "symmetry_number": 2}, "Hf(N(SiH3)2)(MeCp)2(CH3)": {"spin": "singlet", "reacting_bonds": ["Hf–N 2.10 Å, order 0.83"], "charges_e": ["Hf +0.57"], "dipole_D": 2.67, "symmetry_number": 1}, "CH4": {"spin": "singlet", "reacting_bonds": ["H–C 1.10 Å, order 1.00"], "dipole_D": 0.0, "symmetry_number": 12}}, "reaction_enthalpy_at_298_K_kJ_mol": {"ωB97M-V": -130.2, "PW6B95-D3(BJ)": -142.7, "PBE0-D3(BJ)": -129.6, "r²SCAN-D4": -128.2, "range": "14.5 kJ/mol, 11% of their mean size", "signs": "agree"}, "of_which_zero_point_kJ_mol": 4.7, "reaction_entropy_at_298_K_J_mol_K": -61.7, "ωB97M-V_reaction_free_energy_at_1_bar_kJ_mol": {"100 °C": -107.2, "200 °C": -100.9, "300 °C": -94.5, "400 °C": -88.1}, "paths": [{"whole_spin": "singlet", "tries": 208, "path": "The lowest found. A lower one may exist.", "stages": [{"saddle_between": "the reactants' complex and the products' complex, by descents on the potential, whose saddle is like this one", "imaginary_mode_cm-1": "1096i", "enthalpy_over_the_free_reactants_at_298_K_kJ_mol": {"ωB97M-V": 56.0, "PW6B95-D3(BJ)": 38.7, "PBE0-D3(BJ)": 46.1, "r²SCAN-D4": 49.3, "range": "17.3 kJ/mol, 36% of their mean size", "signs": "agree"}, "of_which_zero_point_kJ_mol": 5.5, "entropy_at_298_K_J_mol_K": -225.9, "parting": ["Hf–C 2.58 Å, order 0.67", "H–N 1.21 Å, order 0.37"], "forming": ["Hf–N 2.42 Å, order 0.36", "H–C 1.45 Å, order 0.45"], "other_bonds_between_the_two": ["Hf–H 2.15 Å, order 0.19"], "charge_on_the_first_reactants_atoms_e": 0.13, "structure_Å": "Hf 0.00 0.00 0.00; C -1.67 -1.55 0.22; H -2.63 -1.27 -0.27; H -1.37 -2.51 -0.20; H -1.90 -1.73 1.28; C 2.51 0.22 0.57; H 3.24 -0.26 -0.10; H 2.44 1.28 0.26; H 2.94 0.22 1.58; C -3.37 0.82 1.26; H -3.78 0.80 0.24; H -3.54 -0.16 1.72; H -3.94 1.57 1.84; C -1.92 1.19 1.26; C -0.95 0.81 2.23; H -1.13 0.11 3.05; C 0.24 1.53 1.99; H 1.16 1.46 2.56; C 0.04 2.32 0.83; H 0.77 2.99 0.38; C -1.29 2.12 0.40; H -1.78 2.62 -0.44; C -2.45 0.49 -2.57; H -3.06 -0.35 -2.20; H -2.80 1.41 -2.08; H -2.64 0.60 -3.65; C -0.99 0.25 -2.32; C 0.03 1.24 -2.21; H -0.13 2.32 -2.22; C 1.28 0.60 -2.09; H 2.24 1.09 -1.99; C 1.05 -0.81 -2.13; H 1.82 -1.58 -2.08; C -0.34 -1.01 -2.29; H -0.84 -1.98 -2.36; Si 1.41 -3.30 0.18; H 1.42 -4.50 1.05; H 0.48 -3.57 -0.95; H 2.77 -3.12 -0.41; N 1.00 -1.90 1.11; H 1.72 -0.96 0.88; Si 0.77 -2.10 2.81; H -0.64 -2.35 3.20; H 1.59 -3.23 3.32; H 1.23 -0.86 3.50"}]}], "rates": {"°C": [100, 200, 300, 400], "log10_rate_constant_cm3_per_molecule_and_s": {"ωB97M-V": [-25.6, -23.9, -22.7, -21.8], "PW6B95-D3(BJ)": [-23.2, -22.0, -21.1, -20.5], "PBE0-D3(BJ)": [-24.3, -22.8, -21.8, -21.1], "r²SCAN-D4": [-24.7, -23.2, -22.1, -21.3], "range": [2.4, 1.9, 1.6, 1.3]}, "ωB97M-V_log10_chance_per_collision": [-16.1, -14.4, -13.3, -12.4], "ωB97M-V_limited_at_300_°C_by": "a saddle", "ωB97M-V_tunnelling_factor_at_the_highest_saddle": [2.3, 1.7, 1.4, 1.3]}, "run_times": ["search over shapes, conformers and spins, with the learned potential OrbMol-v2, 2 runs (35 to 40 atoms): 327 to 339 s each on 16 vCPUs (AMD EPYC).", "ωB97X-D3(BJ) relaxations and vibrations, and single points in four functionals, in PySCF (35 atoms): 4,568 s on 16 vCPUs (AMD EPYC).", "search over shapes, conformers and spins, with the learned potential OrbMol-v2, 2 runs (5 to 10 atoms): 9 to 15 s each on 4 vCPUs (AMD EPYC, Intel Xeon).", "ωB97X-D3(BJ) relaxations and vibrations, and single points in four functionals, in PySCF, 2 runs (5 to 10 atoms): 15 to 154 s each on 4 vCPUs (AMD EPYC, Intel Xeon).", "ωB97X-D3(BJ) relaxations and vibrations, and single points in four functionals, in PySCF (40 atoms): 6,165 s on 32 vCPUs (AMD EPYC).", "search for a reaction's path, with the learned potential OrbMol-v2 (45 atoms): 4,459 s on 16 vCPUs (AMD EPYC).", "ωB97X-D3(BJ) saddle search and vibrations, and single points in four functionals, in PySCF (45 atoms): 8,706 s on 32 vCPUs (AMD EPYC).", "search for a reaction's path, with the learned potential OrbMol-v2 (45 atoms): 1,849 s on 32 vCPUs (Intel Xeon)."]}